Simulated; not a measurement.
{"material": "P2₁ Te₂O₅(100) on P6₃/mmc BN(0001)", "family": "junctions of semiconductors and insulators", "design": {"substrate": "BN", "film": "Te2O5", "fit": 1}, "method": "One abrupt interface between two stoichiometric slabs in vacuum, at 0 K, with the film strained to the substrate. Indices are on the axes of each space group's standard setting. Each crystal was relaxed beforehand in r²SCAN+rVV10 in VASP. The learned potential PET-MAD ranked its faces and endings, and with D3 chose the arrangement, and but for magnetic metals and some other magnets set the film's thinning and inner displacements and each slab's far face, which DFT holds as they are. r²SCAN+rVV10 in our DFT code (PAW, 480 eV, dipole correction) relaxed up to 6 Å on each side of the interface, and the same atoms of each slab alone, for up to three pairs of endings. The values are those of the pair with the highest work of separation less the cost of its two cuts, which is the potential's less what the bare slabs gain in DFT. Band edges are those of the unstrained bulk crystals in HSE06, plus any spin–orbit shift from r²SCAN in VASP, lined up by the atoms' potentials in each slab's middle, and followed to the interface along any field there.", "check_against_measurements": {"summary": "The valence offsets were compared with published measurements on 103 pairs, whatever face was measured, and the conduction offsets on 40, many of them derived from measured gaps. They were 0.91 and 0.93 eV off (root mean square). Half of the valence offsets were within 0.38 eV, but 19 missed by over 1 eV, and the worst by 3.9 eV. Sorted afterwards, those with a face that is said to be made neutral by a partly filled plane, or with a warning of a field, did no better than predicting no change, and those with a gap of over 6 eV were about 1.2 eV off. The work and the dipole are unchecked. About a fifth of the library was added after this comparison: most of its magnets, ordered alloys and semimetals, every crystal of over 24 atoms, and those with Pr, Nd or a noble gas.", "properties": {"valence offset": {"bar": "missed, with a mean error in a change of 0.92 eV, against a bar of 0.35 and 1.76 for predicting no change", "least_change_taken_as_resolved": "0.95 eV"}, "conduction offset": {"bar": "missed, with a mean error in a change of 0.70 eV, against a bar of 0.35 and 1.42 for predicting no change", "least_change_taken_as_resolved": "0.95 eV"}}}, "warnings": ["Nothing tests how far the two crystals would react in time, or whether this interface could be grown. Other faces, endings or oxygen contents can give very different values."], "substrate": {"formula": "BN", "space_group": "P6_3/mmc", "lattice_lengths_A": [2.502, 2.502, 6.471], "face": "(0001)", "cells_in_the_ending": 1, "outer_planes_before_relaxing": "BN, BN at 3.2 Å", "on_the_relaxed_bare_face": "each element's outermost atom lies at a depth of 0.0 Å for B and 0.0 Å for N", "hse06_gap_eV": 5.52, "r2scan_rvv10_gap_without_spin_orbit_coupling_eV": 4.72, "spin_orbit_coupling_included": false, "bare_ionisation_energy_eV": 6.59, "bare_electron_affinity_eV": 1.07}, "film": {"formula": "Te2O5", "space_group": "P2_1", "lattice_lengths_A": [5.371, 4.681, 7.903], "face": "(100)", "cells_in_the_ending": 1, "outer_planes_before_relaxing": "O, O at 1.0 Å, Te at 1.4 Å, TeO₂ at 2.0 Å", "on_the_relaxed_bare_face": "each element's outermost atom lies at a depth of 0.0 Å for O and 1.7 Å for Te", "note": "The lattice lengths are the unstrained crystal's, and the bare levels the strained film's.", "hse06_gap_eV": 3.33, "r2scan_rvv10_gap_without_spin_orbit_coupling_eV": 2.56, "spin_orbit_coupling_included": true, "bare_ionisation_energy_eV": 9.49, "bare_electron_affinity_eV": 6.16}, "fit": "2 cells of Te₂O₅(100) on 13 of BN(0001), with [01-1] along [7-5-20], in 70.5 Å² and 268 atoms; the film is strained by −1.1% and −3.6% in the plane and +1.8% along its normal", "values": {"valence_offset_eV": -2.36, "conduction_offset_eV": -4.54, "work_of_separation_J_per_m2": 0.2, "shortest_distance_across_A": 2.51, "interface_dipole_eV": 0.55, "alignment": "staggered (type II), with the lower conduction edge in Te₂O₅ and the higher valence edge in BN"}, "standard_errors": {"work_of_separation_J_per_m2": 0.01, "valence_offset_eV": 0.02, "conduction_offset_eV": 0.02, "interface_dipole_eV": 0.03, "shortest_distance_across_A": 0.08}, "definitions": {"valence_offset_eV": "The film's valence edge less the substrate's.", "conduction_offset_eV": "The film's conduction edge less the substrate's.", "work_of_separation_J_per_m2": "The energy to part the interface into two relaxed slabs, with the film still strained.", "shortest_distance_across_A": "The shortest distance between an atom of the substrate and one of the film.", "interface_dipole_eV": "How far joining raises the film's levels against the substrate's, from where a common vacuum level puts them.", "standard_errors": "Rough allowances for tied endings, a field in a slab, charge in r²SCAN's bands or a semimetal's gap on the k-mesh. They aren't statistical, and leave out the method's own error."}, "search": ["the learned potential PET-MAD, with D3's dispersion, relaxed 64 placings of 2 pairs of endings, and has a work of separation of 0.41 J/m² for this one", "BN ends, before relaxing and in one cell of its face, in BN, BN at 3.2 Å", "Te₂O₅ ends, before relaxing and in one cell of its face, in O, O at 1.0 Å, Te at 1.4 Å, TeO₂ at 2.0 Å", "Te₂O₅ is chiral, and the search may have laid it in either hand"], "other_endings": ["in the same DFT with Te₂O₅ ending in O, O at 0.6 Å, Te at 1.1 Å, TeO₂ at 1.7 Å, which ranks 0.02 J/m² behind: valence offset −2.32 eV, conduction offset −4.50 eV, dipole +0.62 eV and work of separation 0.19 J/m², with a bare ionisation energy of 9.52 eV for Te₂O₅ and O–B nearest across (its joined cell's furthest atom, of O, moved 0.45 Å; less sure, for a rearranged bare slab)", "another pair of endings ties with the first, in this ranking or in the potential's alone, so its values could have come first"], "bonding": "shortest distance across 2.51 Å (O–B, the film's atom first); contacts within 1.17 times their covalent radii and 0.7 Å of both atoms' shortest: none", "structure": {"cell_A": [[-2.502, 8.668, 0.0], [-6.256, -6.501, 0.0], [0.0, 0.0, 53.76]], "symbols": "B N B N B N B N B N B N B N B N B N B N B N B N B N B N B N B N B N B N B N B N B N B N B N B N B N B N B N B N B N B N B N B N B N B N B N B N B N B N B N B N B N B N B N B N B N B N B N B N B N B N B N B N B N B N B N B N B N B N B N B N B N B N B N B N B N B N B N B N B N B N B N B N B N B N B N B N B N B N O O Te O Te O O O O Te O Te O O O O Te O Te O O O O Te O Te O O O O Te O Te O O O O Te O Te O O O O Te O Te O O O O Te O Te O O O O Te O Te O O O O Te O Te O O O O Te O Te O O O O Te O Te O O O O Te O Te O O O O Te O Te O O O O Te O Te O O O O Te O Te O O", "substrate_atoms": 156, "positions_from_the_learned_potential_A": [[-4.99, -2.89, 6.71], [-3.74, -3.61, 6.71], [-3.76, -3.62, 10.03], [-5.01, -2.9, 10.03], [-5.0, -2.89, 13.4], [-3.75, -3.61, 13.4], [-3.75, -3.61, 16.64], [-5.0, -2.89, 16.64], [-5.02, -2.9, 20.01], [-3.76, -3.62, 19.98], [-3.8, -3.64, 23.17], [-5.02, -2.91, 23.27], [-6.24, -0.72, 6.71], [-4.99, -1.44, 6.71], [-5.01, -1.45, 10.03], [-6.27, -0.73, 10.03], [-6.26, -0.72, 13.4], [-5.0, -1.44, 13.4], [-5.0, -1.44, 16.64], [-6.26, -0.72, 16.64], [-6.26, -0.73, 20.0], [-5.01, -1.45, 19.99], [-5.03, -1.49, 23.31], [-6.29, -0.76, 23.34], [-7.49, 1.44, 6.71], [-6.24, 0.72, 6.71], [-6.27, 0.71, 10.03], [-7.52, 1.44, 10.03], [-7.51, 1.44, 13.4], [-6.26, 0.72, 13.4], [-6.26, 0.72, 16.64], [-7.51, 1.44, 16.64], [-7.52, 1.44, 19.99], [-6.26, 0.72, 19.98], [-6.29, 0.68, 23.29], [-7.54, 1.41, 23.27], [-3.74, -0.72, 6.71], [-2.49, -1.44, 6.71], [-2.51, -1.45, 10.03], [-3.76, -0.73, 10.03], [-3.75, -0.72, 13.4], [-2.5, -1.44, 13.4], [-2.5, -1.44, 16.64], [-3.75, -0.72, 16.64], [-3.76, -0.73, 19.99], [-2.51, -1.45, 19.97], [-2.54, -1.48, 23.23], [-3.78, -0.75, 23.29], [-4.99, 1.44, 6.71], [-3.74, 0.72, 6.71], [-3.76, 0.71, 10.03], [-5.01, 1.44, 10.03], [-5.0, 1.44, 13.4], [-3.75, 0.72, 13.4], [-3.75, 0.72, 16.64], [-5.0, 1.44, 16.64], [-5.02, 1.44, 19.99], [-3.77, 0.72, 19.98], [-3.78, 0.7, 23.29], [-5.04, 1.41, 23.26], [-6.24, 3.61, 6.71], [-4.99, 2.89, 6.71], [-5.01, 2.88, 10.03], [-6.27, 3.6, 10.03], [-6.26, 3.61, 13.4], [-5.0, 2.89, 13.4], [-5.0, 2.89, 16.64], [-6.26, 3.61, 16.64], [-6.27, 3.6, 19.99], [-5.02, 2.88, 19.97], [-5.04, 2.87, 23.17], [-6.3, 3.58, 23.11], [-2.49, 1.44, 6.71], [-1.23, 0.72, 6.71], [-1.26, 0.71, 10.03], [-2.51, 1.44, 10.03], [-2.5, 1.44, 13.4], [-1.25, 0.72, 13.4], [-1.25, 0.72, 16.64], [-2.5, 1.44, 16.64], [-2.51, 1.44, 19.99], [-1.26, 0.72, 19.99], [-1.27, 0.69, 23.32], [-2.53, 1.42, 23.29], [-3.74, 3.61, 6.71], [-2.49, 2.89, 6.71], [-2.51, 2.88, 10.03], [-3.76, 3.6, 10.03], [-3.75, 3.61, 13.4], [-2.5, 2.89, 13.4], [-2.5, 2.89, 16.64], [-3.75, 3.61, 16.64], [-3.76, 3.6, 19.99], [-2.51, 2.88, 19.98], [-2.53, 2.87, 23.23], [-3.78, 3.58, 23.02], [-4.99, 5.78, 6.71], [-3.74, 5.06, 6.71], [-3.76, 5.05, 10.03], [-5.01, 5.77, 10.03], [-5.0, 5.78, 13.4], [-3.75, 5.06, 13.4], [-3.75, 5.06, 16.64], [-5.0, 5.78, 16.64], [-5.01, 5.77, 19.99], [-3.76, 5.05, 19.97], [-3.79, 5.02, 23.14], [-5.04, 5.75, 23.11], [-6.24, -5.06, 6.71], [-7.49, 2.89, 6.71], [-7.52, 2.88, 10.03], [-6.27, -5.07, 10.03], [-6.26, -5.06, 13.4], [-7.51, 2.89, 13.4], [-7.51, 2.89, 16.64], [-6.26, -5.06, 16.64], [-6.27, -5.06, 20.01], [-7.52, 2.88, 19.98], [-7.55, 2.86, 23.25], [-6.29, -5.11, 23.35], [-1.23, 3.61, 6.71], [-6.24, -3.61, 6.71], [-6.27, -3.62, 10.03], [-1.26, 3.6, 10.03], [-1.25, 3.61, 13.4], [-6.26, -3.61, 13.4], [-6.26, -3.61, 16.64], [-1.25, 3.61, 16.64], [-1.26, 3.6, 20.01], [-6.27, -3.62, 19.99], [-6.27, -3.64, 23.79], [-1.31, 3.59, 23.37], [-2.49, 5.78, 6.71], [-7.49, -1.44, 6.71], [-7.52, -1.45, 10.03], [-2.51, 5.77, 10.03], [-2.5, 5.78, 13.4], [-7.51, -1.44, 13.4], [-7.51, -1.44, 16.64], [-2.5, 5.78, 16.64], [-2.51, 5.77, 19.99], [-7.51, -1.45, 19.99], [-7.55, -1.49, 23.34], [-2.54, 5.74, 23.24], [-1.23, -0.72, 6.71], [-2.49, 7.22, 6.71], [-2.51, 7.21, 10.03], [-1.26, -0.73, 10.03], [-1.25, -0.72, 13.4], [-2.5, 7.22, 13.4], [-2.5, 7.22, 16.64], [-1.25, -0.72, 16.64], [-1.26, -0.73, 19.99], [-2.51, 7.21, 19.98], [-2.54, 7.18, 23.27], [-1.29, -0.76, 23.27], [-3.51, 0.57, 47.05], [-5.63, -0.66, 45.83], [-4.2, 0.51, 45.4], [-2.96, 1.92, 44.84], [-6.84, -1.92, 44.76], [-5.48, -3.23, 44.73], [-3.4, -0.74, 44.18], [-5.23, 1.38, 43.93], [-5.88, 4.62, 43.21], [-3.3, 2.96, 43.25], [-5.98, -1.13, 43.19], [-2.16, -0.47, 42.64], [-2.64, 1.27, 42.2], [-3.45, -1.38, 41.53], [-5.26, 0.64, 41.21], [-5.79, -2.09, 40.52], [-4.55, -0.78, 40.08], [-3.25, 0.5, 39.55], [-5.2, 4.29, 39.47], [-3.84, 3.0, 39.45], [-3.68, -2.05, 38.89], [-5.48, -0.04, 38.53], [-1.73, 2.06, 38.01], [-3.53, 1.58, 37.97], [-6.33, -2.5, 37.88], [-2.49, -1.83, 37.35], [-2.94, -0.09, 36.91], [-3.81, -2.71, 36.26], [-5.63, -0.74, 35.9], [-6.12, -3.44, 35.24], [-4.88, -2.12, 34.8], [-3.58, -0.85, 34.27], [-5.53, 2.94, 34.19], [-4.17, 1.65, 34.17], [-4.01, -3.4, 33.62], [-5.81, -1.39, 33.26], [-2.06, 0.71, 32.73], [-3.87, 0.23, 32.7], [-4.78, 3.73, 32.61], [-5.32, 5.48, 32.08], [-3.27, -1.44, 31.63], [-4.13, -4.05, 30.92], [-5.99, -2.08, 30.6], [-4.63, 2.79, 30.01], [-5.3, -3.49, 29.48], [-3.96, -2.23, 28.94], [-5.98, 1.61, 28.96], [-4.71, 0.21, 28.95], [-2.5, 2.77, 28.38], [-6.23, -2.78, 27.9], [-2.62, -0.48, 27.34], [-4.39, -1.13, 27.39], [-5.15, 2.36, 27.38], [-1.32, 3.0, 26.56], [-3.65, -2.76, 26.32], [-4.74, 3.83, 25.31], [-7.89, 1.66, 47.05], [-3.76, 6.92, 45.83], [-8.58, 1.59, 45.4], [-7.34, 3.01, 44.84], [-4.96, 5.67, 44.76], [-3.61, 4.36, 44.73], [-7.78, 0.34, 44.18], [-0.85, 0.3, 43.93], [-1.5, 3.54, 43.21], [-5.17, -4.63, 43.25], [-4.1, 6.45, 43.19], [-6.53, 0.61, 42.64], [-7.02, 2.35, 42.2], [-7.83, -0.3, 41.53], [-0.88, -0.44, 41.21], [-3.91, 5.5, 40.52], [-2.67, 6.81, 40.08], [-7.62, 1.59, 39.55], [-7.08, -3.3, 39.47], [-5.72, -4.59, 39.45], [-1.8, 5.53, 38.89], [-1.1, -1.12, 38.53], [-6.1, 3.14, 38.01], [-7.91, 2.66, 37.97], [-4.45, 5.08, 37.88], [-6.87, -0.75, 37.35], [-7.32, 0.99, 36.91], [-1.93, 4.88, 36.26], [-3.75, 6.84, 35.9], [-4.25, 4.15, 35.24], [-3.01, 5.46, 34.8], [-7.96, 0.24, 34.27], [-1.15, 1.86, 34.19], [-6.05, -5.94, 34.17], [-2.13, 4.18, 33.62], [-3.94, 6.2, 33.26], [-6.44, 1.79, 32.73], [-8.25, 1.31, 32.7], [-6.66, -3.85, 32.61], [-7.2, -2.1, 32.08], [-7.65, -0.36, 31.63], [-2.25, 3.45, 31.03], [-4.04, 5.47, 30.66], [-6.44, -4.88, 29.97], [-3.3, 4.04, 29.56], [-2.0, 5.34, 28.98], [-1.59, 0.51, 28.86], [-2.85, 7.75, 28.96], [-6.91, 3.88, 28.23], [-4.27, 4.92, 28.06], [-6.9, 0.63, 27.42], [-2.4, 6.43, 27.4], [-0.72, 1.19, 27.3], [-5.55, 4.2, 26.87], [-1.69, 4.93, 26.27], [-6.11, -3.6, 25.3]], "relaxed_positions_A": [[-4.99, -2.89, 6.71], [-3.74, -3.61, 6.71], [-3.76, -3.62, 10.03], [-5.01, -2.9, 10.03], [-5.0, -2.89, 13.4], [-3.75, -3.61, 13.4], [-3.75, -3.61, 16.64], [-5.0, -2.89, 16.64], [-5.03, -2.89, 19.86], [-3.78, -3.61, 19.86], [-3.83, -3.63, 23.06], [-5.08, -2.91, 23.08], [-6.24, -0.72, 6.71], [-4.99, -1.44, 6.71], [-5.01, -1.45, 10.03], [-6.27, -0.73, 10.03], [-6.26, -0.72, 13.4], [-5.0, -1.44, 13.4], [-5.0, -1.44, 16.64], [-6.26, -0.72, 16.64], [-6.28, -0.72, 19.87], [-5.03, -1.45, 19.87], [-5.08, -1.47, 23.13], [-6.33, -0.75, 23.15], [-7.49, 1.44, 6.71], [-6.24, 0.72, 6.71], [-6.27, 0.71, 10.03], [-7.52, 1.44, 10.03], [-7.51, 1.44, 13.4], [-6.26, 0.72, 13.4], [-6.26, 0.72, 16.64], [-7.51, 1.44, 16.64], [-7.53, 1.44, 19.87], [-6.28, 0.72, 19.87], [-6.33, 0.7, 23.14], [-7.58, 1.42, 23.13], [-3.74, -0.72, 6.71], [-2.49, -1.44, 6.71], [-2.51, -1.45, 10.03], [-3.76, -0.73, 10.03], [-3.75, -0.72, 13.4], [-2.5, -1.44, 13.4], [-2.5, -1.44, 16.64], [-3.75, -0.72, 16.64], [-3.78, -0.72, 19.87], [-2.53, -1.45, 19.87], [-2.58, -1.47, 23.13], [-3.83, -0.74, 23.16], [-4.99, 1.44, 6.71], [-3.74, 0.72, 6.71], [-3.76, 0.71, 10.03], [-5.01, 1.44, 10.03], [-5.0, 1.44, 13.4], [-3.75, 0.72, 13.4], [-3.75, 0.72, 16.64], [-5.0, 1.44, 16.64], [-5.03, 1.44, 19.87], [-3.78, 0.72, 19.87], [-3.83, 0.7, 23.13], [-5.08, 1.42, 23.12], [-6.24, 3.61, 6.71], [-4.99, 2.89, 6.71], [-5.01, 2.88, 10.03], [-6.27, 3.6, 10.03], [-6.26, 3.61, 13.4], [-5.0, 2.89, 13.4], [-5.0, 2.89, 16.64], [-6.26, 3.61, 16.64], [-6.28, 3.61, 19.86], [-5.03, 2.89, 19.86], [-5.08, 2.87, 23.07], [-6.33, 3.59, 23.03], [-2.49, 1.44, 6.71], [-1.23, 0.72, 6.71], [-1.26, 0.71, 10.03], [-2.51, 1.44, 10.03], [-2.5, 1.44, 13.4], [-1.25, 0.72, 13.4], [-1.25, 0.72, 16.64], [-2.5, 1.44, 16.64], [-2.53, 1.44, 19.86], [-1.28, 0.72, 19.87], [-1.32, 0.7, 23.09], [-2.58, 1.42, 23.11], [-3.74, 3.61, 6.71], [-2.49, 2.89, 6.71], [-2.51, 2.88, 10.03], [-3.76, 3.6, 10.03], [-3.75, 3.61, 13.4], [-2.5, 2.89, 13.4], [-2.5, 2.89, 16.64], [-3.75, 3.61, 16.64], [-3.78, 3.61, 19.86], [-2.53, 2.89, 19.86], [-2.58, 2.87, 23.04], [-3.83, 3.59, 23.02], [-4.99, 5.78, 6.71], [-3.74, 5.06, 6.71], [-3.76, 5.05, 10.03], [-5.01, 5.77, 10.03], [-5.0, 5.78, 13.4], [-3.75, 5.06, 13.4], [-3.75, 5.06, 16.64], [-5.0, 5.78, 16.64], [-5.03, 5.78, 19.87], [-3.78, 5.05, 19.86], [-3.83, 5.04, 23.07], [-5.08, 5.76, 23.08], [-6.24, -5.06, 6.71], [-7.49, 2.89, 6.71], [-7.52, 2.88, 10.03], [-6.27, -5.07, 10.03], [-6.26, -5.06, 13.4], [-7.51, 2.89, 13.4], [-7.51, 2.89, 16.64], [-6.26, -5.06, 16.64], [-6.28, -5.06, 19.86], [-7.53, 2.89, 19.86], [-7.58, 2.87, 23.06], [-6.33, -5.08, 23.03], [-1.23, 3.61, 6.71], [-6.24, -3.61, 6.71], [-6.27, -3.62, 10.03], [-1.26, 3.6, 10.03], [-1.25, 3.61, 13.4], [-6.26, -3.61, 13.4], [-6.26, -3.61, 16.64], [-1.25, 3.61, 16.64], [-1.28, 3.61, 19.86], [-6.28, -3.61, 19.86], [-6.33, -3.63, 23.06], [-1.33, 3.59, 23.02], [-2.49, 5.78, 6.71], [-7.49, -1.44, 6.71], [-7.52, -1.45, 10.03], [-2.51, 5.77, 10.03], [-2.5, 5.78, 13.4], [-7.51, -1.44, 13.4], [-7.51, -1.44, 16.64], [-2.5, 5.78, 16.64], [-2.53, 5.78, 19.87], [-7.53, -1.45, 19.87], [-7.58, -1.47, 23.09], [-2.58, 5.76, 23.12], [-1.23, -0.72, 6.71], [-2.49, 7.22, 6.71], [-2.51, 7.21, 10.03], [-1.26, -0.73, 10.03], [-1.25, -0.72, 13.4], [-2.5, 7.22, 13.4], [-2.5, 7.22, 16.64], [-1.25, -0.72, 16.64], [-1.28, -0.72, 19.87], [-2.53, 7.22, 19.87], [-2.58, 7.2, 23.13], [-1.33, -0.74, 23.14], [-3.43, 0.55, 47.33], [-5.55, -0.69, 46.11], [-4.12, 0.48, 45.68], [-2.88, 1.9, 45.12], [-6.75, -1.94, 45.04], [-5.4, -3.25, 45.01], [-3.31, -0.77, 44.46], [-5.14, 1.35, 44.21], [-5.79, 4.59, 43.49], [-3.21, 2.93, 43.53], [-5.89, -1.16, 43.47], [-2.07, -0.5, 42.92], [-2.56, 1.24, 42.48], [-3.37, -1.4, 41.81], [-5.18, 0.61, 41.49], [-5.7, -2.11, 40.8], [-4.47, -0.8, 40.36], [-3.16, 0.48, 39.83], [-5.11, 4.26, 39.75], [-3.75, 2.97, 39.73], [-3.59, -2.08, 39.17], [-5.4, -0.06, 38.81], [-1.64, 2.03, 38.29], [-3.45, 1.55, 38.25], [-6.24, -2.53, 38.16], [-2.4, -1.86, 37.63], [-2.85, -0.12, 37.19], [-3.72, -2.73, 36.54], [-5.54, -0.77, 36.18], [-6.04, -3.46, 35.52], [-4.8, -2.15, 35.08], [-3.49, -0.87, 34.55], [-5.45, 2.91, 34.47], [-4.09, 1.62, 34.45], [-3.93, -3.43, 33.9], [-5.73, -1.41, 33.54], [-1.97, 0.68, 33.01], [-3.78, 0.2, 32.98], [-4.7, 3.7, 32.89], [-5.24, 5.46, 32.36], [-3.19, -1.47, 31.91], [-4.03, -4.11, 31.24], [-5.86, -2.12, 30.92], [-4.5, 2.77, 30.23], [-5.13, -3.5, 29.81], [-3.84, -2.22, 29.25], [-5.86, 1.55, 29.19], [-4.52, 0.24, 29.21], [-2.45, 2.81, 28.52], [-6.12, -2.66, 28.32], [-2.4, -0.63, 27.72], [-4.2, -1.14, 27.68], [-5.12, 2.33, 27.61], [-1.1, 3.1, 27.07], [-3.7, -2.8, 26.62], [-4.75, 3.82, 25.5], [-7.81, 1.63, 47.33], [-3.67, 6.89, 46.11], [-8.49, 1.57, 45.68], [-7.26, 2.98, 45.12], [-4.87, 5.64, 45.04], [-3.52, 4.33, 45.01], [-7.69, 0.32, 44.46], [-0.76, 0.27, 44.21], [-1.41, 3.51, 43.49], [-5.09, -4.65, 43.53], [-4.01, 6.43, 43.47], [-6.45, 0.59, 42.92], [-6.94, 2.33, 42.48], [-7.75, -0.32, 41.81], [-0.8, -0.47, 41.49], [-3.83, 5.47, 40.8], [-2.59, 6.78, 40.36], [-7.54, 1.56, 39.83], [-6.99, -3.32, 39.75], [-5.63, -4.62, 39.73], [-1.72, 5.5, 39.17], [-1.02, -1.15, 38.81], [-6.02, 3.11, 38.29], [-7.83, 2.63, 38.25], [-4.36, 5.05, 38.16], [-6.78, -0.78, 37.63], [-7.23, 0.97, 37.19], [-1.84, 4.85, 36.54], [-3.67, 6.81, 36.18], [-4.16, 4.12, 35.52], [-2.92, 5.43, 35.08], [-7.87, 0.21, 34.55], [-1.07, 1.83, 34.47], [-5.97, -5.96, 34.45], [-2.05, 4.16, 33.9], [-3.85, 6.17, 33.54], [-6.35, 1.76, 33.01], [-8.16, 1.28, 32.98], [-6.58, -3.88, 32.89], [-7.12, -2.13, 32.36], [-7.57, -0.38, 31.91], [-2.15, 3.48, 31.23], [-3.99, 5.47, 30.92], [-6.38, -4.81, 30.22], [-3.26, 4.08, 29.8], [-1.98, 5.37, 29.25], [-1.49, 0.49, 29.18], [-2.65, 7.84, 29.19], [-6.86, 3.89, 28.51], [-4.24, 4.89, 28.29], [-6.78, 0.44, 27.72], [-2.34, 6.45, 27.68], [-0.74, 1.26, 27.58], [-5.52, 4.16, 27.07], [-1.88, 4.76, 26.61], [-6.45, -3.66, 25.57]], "largest_force_eV_per_A": 0.054}, "run_times": ["structure search with the learned potential PET-MAD and D3 (268 atoms): 1,293 s on 16 vCPUs (AMD EPYC).", "r²SCAN+rVV10 potentials and edges of a bulk crystal in our DFT code, 2 runs (4 to 14 atoms): 3 to 13 s each on 16 vCPUs (AMD EPYC).", "HSE06 band edges of a bulk crystal in our DFT code, 2 runs (4 to 14 atoms): 4 to 17 s each on 16 vCPUs (AMD EPYC).", "r²SCAN+rVV10 relaxation of a slab in our DFT code, 6 runs (112 to 268 atoms): 26 to 1,483 s each on 16 vCPUs (AMD EPYC, Intel Xeon).", "r²SCAN+rVV10 single point of a slab in our DFT code, 5 runs (112 to 268 atoms): 64 to 447 s each on 16 vCPUs (AMD EPYC, Intel Xeon)."]}